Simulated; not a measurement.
{"formula": "GdLuS3", "space_group": "Cmcm", "property": "band gap", "method": {"name": "HSE06, without phonons or spin–orbit coupling", "program": "dft", "known_error": "In our tests on 150 semiconductors to which it gave 1 to 4 eV, HSE06 missed the measured gap by 0.3 eV on average, and was up to about 1 eV too narrow in ionic ones."}, "notes": ["The least direct gap is taken within one spin.", "HSE06's band edges were sought on its k-mesh, at points where the ground state's bands lie at or near their edges, and where its own levels pointed to a narrower gap. So a place that symmetry doesn't fix is usually taken from those bands, and is only rough.", "HSE06 with spin–orbit coupling isn't set up here for magnets.", "Coordinates of k are in the reciprocal axes of the conventional cell.", "The remaining notes are on the crystal's structure and ground state.", "r²SCAN can choose the wrong magnetic order, or give one to a crystal that really has none."], "caution": "The crystal's structure or ground state is in some doubt; see the notes after the results.", "structure": {"cell": {"a": 3.8, "b": 12.446, "c": 9.416}, "sites": [["Gd", "4c", 0, 0.2516, 0.25], ["Lu", "4a", 0, 0, 0], ["S", "4c", 0, 0.9086, 0.25], ["S", "8f", 0, 0.3571, 0.5666]], "relaxed_in": "r²SCAN", "starting_structure": "a guess, made by putting other elements into another crystal's structure, and relaxing or resizing it with learned potentials"}, "values": {"band_gap_eV": 1.43, "gap_type": "indirect", "valence_top_at": "Γ", "conduction_bottom_at": "zone-boundary point k = (0, 1, 0)", "least_direct_gap_eV": 1.86, "least_direct_gap_at": "near k = (0, 0.75, 0)", "band_gap_with_spin_orbit_eV": null}, "ground_state": {"method": "r²SCAN", "program": "dft", "energy_above_hull_meV_per_atom": 6, "band_gap_eV": 0.95, "magnetic_order": "ferromagnetic", "kind_of_order_is_decided_in_this_method": false}, "notes_on_the_results": {"notes": ["Both edges belong to the majority spin.", "The remaining notes are on the crystal's structure and ground state.", "The crystal lies 6 meV per atom above another structure of this formula, one built by analogy with a form of SmLuSe₃, in space group P2_1/m.", "The magnetic order is undecided, since the lowest states are too close to rank with confidence.", "The gap depends on the order: in r²SCAN and on the same k-points, another state, with opposed spins and no net moment, has a gap that is 0.09 eV wider."]}, "run_times": {"this_property": ["HSE06 single point with band energies (10 atoms, 48 k-points, bands at 1 k-point, spin-polarised): 40 s on 16 vCPUs (Intel Xeon).", "PBEsol+U single point (10 atoms, 12 k-points, spin-polarised): 8 s on 4 vCPUs (Intel Xeon).", "HSE06 single point (10 atoms, 48 k-points, spin-polarised): 45 s on 16 vCPUs (Intel Xeon).", "Together these used 23 vCPU-minutes."]}}